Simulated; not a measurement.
{"formula": "AcH(CN2)", "space_group": "P2_1/m", "property": "Bader charges", "method": {"name": "r²SCAN, with Bader's analysis of the density", "program": "our DFT code", "known_error": "In our tests on over 100 crystals, our DFT code's and VASP's mean charges of an element differed by 0.01 e in the median, and by about 0.3 e at most, in perchlorates, where our DFT code's match a calculation with all the electrons."}, "notes": ["A Bader charge is not an oxidation state: in a salt it's usually smaller, and in an alloy it also counts how the atoms share the space.", "Our own script averages the atoms' charges, and gives any maximum of the density on a bond between two like atoms of a non-metal or metalloid to those atoms.", "The values leave out spin–orbit coupling.", "The remaining notes are on the crystal's structure and ground state.", "The gap in r²SCAN is typically 20 to 30% too narrow, by our tests."], "values": {"mean_charges_e": {"Ac": 2.22, "C": 1.73, "N": -1.64, "H": -0.66}, "mean_basin_volumes_Å3": {"Ac": 22.4, "C": 6.7, "N": 17.0, "H": 9.3}}, "structure": {"cell": {"a": 5.515, "b": 4.065, "c": 6.645, "beta": 104}, "sites": [["Ac", "2e", 0.1858, 0.25, 0.2997], ["C", "2e", 0.3315, 0.25, 0.8055], ["N", "2e", 0.1572, 0.25, 0.8905], ["N", "2e", 0.4996, 0.25, 0.713], ["H", "2e", 0.857, 0.25, 0.4883]], "relaxed_in": "r²SCAN", "starting_structure": "a guess, made by putting other elements into another crystal's structure, and relaxing or resizing it with learned potentials"}, "ground_state": {"method": "r²SCAN", "program": "our DFT code", "energy_above_hull_meV_per_atom": 0, "magnetic_order": "none"}, "run_times": {"this_property": ["Our DFT code, r²SCAN single point with Bader charges (10 atoms, 240 k-points): 19 s on 4 vCPUs (AMD EPYC)."]}}